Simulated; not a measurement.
{"title": "Ordered monolayers of R–COOH (R = 1H,1H,2H,2H-perfluorodecyl) on bare β-Mo₂N(001)", "method": "Plane-wave PAW DFT in VASP 6.6.1, at 0 K with no vibrations. rev-vdW-DF2 relaxed the structures, and r²SCAN+rVV10, optB88-vdW and BEEF-vdW are single points on those. The three vdW-DFs use VASP's recommended PAW datasets at 500 eV, and r²SCAN+rVV10 harder ones at 600 eV. The single points have real-space projectors, a dipole correction and on a metal a finer mesh of k-points than the relaxations. Smearing is Gaussian, of 0.15 eV on a metal and otherwise 0.03, and energies are extrapolated to none. At each density, rigid molecules with extended chains were packed from random starts, the learned potential PET-MAD-S with D3 relaxed and varied the best of those, and DFT relaxed the lowest few. The free molecule is the lowest of up to four conformers, with its chain extended. A second search on the potential began from the lowest arrangements of the heads and their protons that it had found with ethyl tails.", "known_errors": "This kind of calculation missed our marks against measured monolayers, each of which was compared at its measured density, or else at the one with the lowest energy per molecule. For 33 layers the change of work function was off by 0.5 to 0.6 eV (69 to 87%, by the functional), mostly too negative, which is about as poor as guessing one value. Only 8 of those were measured from a clean face, and there rev-vdW-DF2 was off by 0.4 eV (56%). The tilts of 22 were off by 23° (109%), mostly too large. The thicknesses of 13 were off by 18%, and the densities of 18 by 19%, both mostly too small. The energies are unchecked. A second, harder search of 55 random layers found a packing over 0.1 eV lower for 3 of them, by up to 0.3 eV (16%). It moved their changes of work function, which depend strongly on the packing, by about 0.14 eV (12%) on average, and by up to 1.6 eV. Finer k-points moved 16 layers' energies by at most 0.02 eV (0.3% on average). The layer is a perfect crystal with at most three molecules in its cell, on a flat face. So small a cell can space the heads unevenly, which overstates a layer's crowding. A real layer has disordered chains, domains and pinholes, and may rebuild the face, as thiolates do on Cu, Ag and Au by binding adatoms. The search started from the stated form of the head, with acidic protons free to move, so another form may be lower. No barrier to forming the layer, or to its falling apart, was calculated. The energies leave out the entropy that a gas loses on binding, and any solvent, so they don't by themselves say which density forms. ", "face": {"name": "bare β-Mo₂N(001)", "made": "The slab was cut from the bulk crystal, with 4 atomic layers. The lowest 2 are held at the bulk's places. The best arrangements from annealing with the learned potential PET-MAD-S were at most 0.01 eV lower in DFT. It keeps the lattice constants of r²SCAN+rVV10, and was relaxed again in each layer's own cell.", "caveat": "In r²SCAN+rVV10 this slab is slightly lower with weak magnetic moments, which may be an artefact of the functional. The values here are with no spin.", "known_error": "The values are for the face as it was prepared, unless a doubt says otherwise. "}, "molecule": {"formula": "C₁₁H₅F₁₇O₂", "smiles": "OC(=O)CCC(F)(F)C(F)(F)C(F)(F)C(F)(F)C(F)(F)C(F)(F)C(F)(F)C(F)(F)F", "R": "1H,1H,2H,2H-perfluorodecyl"}, "equation": "R–COOH → RCOO* + ½ H₂", "notation": "* marks what is on the face, and a negative energy is downhill from the clean face and the gas. A tilt is from the face's normal, and the thickness runs from the clean face's highest atom to each molecule's highest, both other than H, and is averaged over the cell's molecules. The change of work function is that of the vacuum level over the face, against that under the slab.", "layers": [{"molecules_per_nm²": 3.69, "area_per_molecule_Å²": 27.1, "molecules_in_the_cell": 2, "k_points": "5×7", "energy_of_the_equation_per_molecule_eV": {"r²SCAN+rVV10": -3.41, "optB88-vdW": -3.61, "BEEF-vdW": -2.88}, "energy_per_area_in_rev-vdW-DF2_eV_per_nm²": -11.0, "work_function_of_the_clean_slab_eV": {"rev-vdW-DF2": 4.14, "r²SCAN+rVV10": 3.8, "optB88-vdW": 4.15, "BEEF-vdW": 4.06}, "tilt_of_each_tail_degrees": [31, 30], "thickness_Å": 14.6, "gauche_bonds_within_the_cell's_tails": 1, "each_molecule's_bonds_to_the_face_Å": ["O–Mo 2.10, O–Mo 2.15", "O–Mo 2.09, O–Mo 2.13"], "packings_relaxed_with_the_potential": 236, "DFT's_other_packings_above_it_eV_per_molecule": [0.0, 0.01, 0.03]}, {"molecules_per_nm²": 2.77, "area_per_molecule_Å²": 36.1, "molecules_in_the_cell": 1, "k_points": "7×7", "energy_of_the_equation_per_molecule_eV": {"r²SCAN+rVV10": -3.36, "optB88-vdW": -3.54, "BEEF-vdW": -2.8}, "energy_per_area_in_rev-vdW-DF2_eV_per_nm²": -8.3, "work_function_of_the_clean_slab_eV": {"rev-vdW-DF2": 4.13, "r²SCAN+rVV10": 3.8, "optB88-vdW": 4.15, "BEEF-vdW": 4.06}, "tilt_of_each_tail_degrees": [48], "thickness_Å": 12.1, "gauche_bonds_within_the_cell's_tails": 1, "each_molecule's_bonds_to_the_face_Å": ["O–Mo 2.10, O–Mo 2.13"], "packings_relaxed_with_the_potential": 232, "DFT's_other_packings_above_it_eV_per_molecule": [0.05, 0.05, 0.25]}, {"molecules_per_nm²": 2.22, "area_per_molecule_Å²": 45.1, "molecules_in_the_cell": 2, "k_points": "5×5", "energy_of_the_equation_per_molecule_eV": {"r²SCAN+rVV10": -3.38}, "energy_per_area_in_rev-vdW-DF2_eV_per_nm²": -6.6, "work_function_of_the_clean_slab_eV": {"rev-vdW-DF2": 4.14, "r²SCAN+rVV10": 3.8, "optB88-vdW": 4.15, "BEEF-vdW": 4.06}, "tilt_of_each_tail_degrees": [60, 58], "thickness_Å": 10.6, "gauche_bonds_within_the_cell's_tails": 0, "each_molecule's_bonds_to_the_face_Å": ["O–Mo 2.10, O–Mo 2.11", "O–Mo 2.12, O–Mo 2.12"], "packings_relaxed_with_the_potential": 236, "DFT's_other_packings_above_it_eV_per_molecule": [0.02, 0.04, 0.08, 0.11]}], "between_the_densities": {"one_density_is_within_0.05_eV_of_the_lowest_in_every_method": true, "energy_of_each_added_molecule_eV": {"from 2.22 to 2.77 per nm²": {"r²SCAN+rVV10": -3.3, "optB88-vdW": -3.6}, "from 2.77 to 3.69 per nm²": {"r²SCAN+rVV10": -3.6, "optB88-vdW": -3.8}}, "note": "An added molecule's energy is a small difference between two layers, which magnifies their errors several times."}, "structure_of_one_layer": {"molecules_per_nm²": 3.69, "cell_Å": [[-3.004, 9.011, 0.0], [-6.007, 0.0, 0.0], [0.0, 0.0, 42.0]], "atoms_Å": ["Mo -6.01 3.00 1.00 held", "N -1.50 1.50 1.11 held", "Mo 0.00 0.00 1.22 held", "Mo -4.51 1.50 2.97 held", "N -3.00 0.00 3.09 held", "Mo -7.51 7.51 3.20 held", "Mo 0.02 0.03 5.19", "N -4.51 7.51 5.08", "Mo -3.00 6.00 5.32", "Mo -7.53 7.47 7.04", "N -5.92 6.03 7.33", "Mo -4.48 7.51 7.06", "Mo -3.00 0.00 1.00 held", "N -7.51 7.51 1.11 held", "Mo -6.01 6.01 1.22 held", "Mo -4.51 7.51 2.97 held", "N -3.00 6.01 3.09 held", "Mo -4.51 4.51 3.20 held", "Mo -6.04 6.00 5.19", "N -1.50 4.50 5.04", "Mo -6.00 3.01 5.32", "Mo -4.50 4.49 6.96", "N -2.99 3.05 7.20", "Mo -1.47 4.59 7.13", "Mo -3.00 6.01 1.00 held", "N -4.51 4.51 1.11 held", "Mo -3.00 3.00 1.22 held", "Mo -1.50 4.51 2.97 held", "N -6.01 3.00 3.09 held", "Mo -1.50 1.50 3.20 held", "Mo -2.99 3.00 5.11", "N -4.51 1.51 5.04", "Mo -3.00 0.01 5.32", "Mo -1.57 1.47 7.03", "N -0.00 0.01 7.32", "Mo -4.50 1.48 7.13", "O -7.74 4.92 9.19", "C -7.78 6.07 9.76", "O -7.70 7.19 9.16", "C -8.07 6.08 11.25", "C -7.63 4.81 11.98", "C -6.20 4.84 12.51", "F -5.48 5.91 12.00", "F -5.51 3.70 12.11", "C -6.17 4.93 14.07", "F -6.79 6.11 14.39", "F -6.94 3.90 14.54", "C -4.79 4.86 14.79", "F -4.15 3.72 14.41", "F -4.03 5.93 14.38", "C -4.88 4.88 16.37", "F -5.49 6.05 16.74", "F -5.66 3.84 16.77", "C -3.50 4.76 17.12", "F -2.91 3.59 16.75", "F -2.71 5.80 16.72", "C -3.62 4.79 18.69", "F -4.22 5.95 19.07", "F -4.40 3.75 19.10", "C -2.24 4.68 19.44", "F -1.61 3.53 19.07", "F -1.46 5.74 19.09", "C -2.33 4.67 21.00", "F -2.99 5.76 21.47", "F -1.07 4.69 21.49", "F -2.96 3.56 21.45", "H -9.17 6.17 11.33", "H -7.66 6.99 11.70", "H -7.70 3.96 11.28", "H -8.31 4.60 12.81", "O -4.15 1.35 9.19", "C -3.00 1.24 9.74", "O -1.88 1.25 9.13", "C -3.02 1.03 11.23", "C -1.64 0.72 11.83", "C -1.78 0.59 13.34", "F -2.58 -0.50 13.65", "F -2.40 1.71 13.85", "C -0.42 0.42 14.09", "F 0.16 -0.75 13.65", "F 0.40 1.45 13.71", "C -0.51 0.39 15.66", "F -1.11 1.54 16.07", "F -1.29 -0.67 16.02", "C 0.87 0.28 16.41", "F 1.49 -0.88 16.03", "F 1.65 1.33 16.04", "C 0.74 0.28 17.98", "F 0.12 1.43 18.37", "F -0.04 -0.78 18.34", "C 2.10 0.19 18.75", "F 2.75 -0.96 18.40", "F 2.88 1.25 18.39", "C 1.96 0.21 20.32", "F 1.46 1.42 20.70", "F 1.09 -0.77 20.72", "C 3.30 -0.02 21.10", "F 3.72 -1.29 20.95", "F 3.07 0.21 22.41", "F 4.27 0.82 20.67", "H -3.74 0.22 11.44", "H -3.45 1.94 11.69", "H -0.92 1.52 11.60", "H -1.23 -0.22 11.43"]}, "run_times": ["rev-vdW-DF2 relaxation of a molecule in VASP, with the learned potential PET-MAD-S choosing the steps, 2 runs (35 atoms): 858 to 1,319 s each on 32 vCPUs (AMD EPYC).", "single points of a molecule in VASP, in rev-vdW-DF2, optB88-vdW, BEEF-vdW (35 atoms): 770 s on 32 vCPUs (Intel Xeon).", "single points of a molecule in VASP, in r²SCAN+rVV10 (35 atoms): 726 s on 32 vCPUs (AMD EPYC).", "rev-vdW-DF2 relaxation of a molecule in VASP, with the learned potential PET-MAD-S choosing the steps (2 atoms): 160 s on 8 vCPUs (AMD EPYC).", "single points of a molecule in VASP, in rev-vdW-DF2, optB88-vdW, BEEF-vdW (2 atoms): 206 s on 8 vCPUs (AMD EPYC).", "single points of a molecule in VASP, in r²SCAN+rVV10 (2 atoms): 183 s on 8 vCPUs (AMD EPYC).", "search over packings with the learned potential PET-MAD-S and D3, 12 runs (56 to 128 atoms): 608 to 1,697 s each on 32 vCPUs (AMD EPYC, Intel Xeon).", "rev-vdW-DF2 relaxation in VASP, with the learned potential PET-MAD-S choosing the steps, 18 runs (58 to 128 atoms): 2,739 to 34,882 s each on 32 vCPUs (AMD EPYC, Intel Xeon).", "rev-vdW-DF2 relaxation in VASP, with the learned potential PET-MAD-S choosing the steps, 4 runs (24 to 36 atoms): 1,571 to 7,109 s each on 16 vCPUs (AMD EPYC, Intel Xeon).", "single points in VASP, in rev-vdW-DF2, optB88-vdW, BEEF-vdW, 6 runs (58 to 128 atoms): 3,002 to 15,060 s each on 32 vCPUs (AMD EPYC, Intel Xeon).", "single points in VASP, in r²SCAN+rVV10, 5 runs (24 to 104 atoms): 3,669 to 11,408 s each on 32 vCPUs (AMD EPYC, Intel Xeon).", "single points in VASP, in rev-vdW-DF2, with spin, 3 runs (58 to 128 atoms): 1,675 to 8,273 s each on 32 vCPUs (AMD EPYC).", "single points in VASP, in rev-vdW-DF2, optB88-vdW, BEEF-vdW, 2 runs (24 to 36 atoms): 3,354 to 5,434 s each on 16 vCPUs (AMD EPYC).", "search over packings with the learned potential PET-MAD-S and D3, 6 runs (34 to 58 atoms): 313 to 876 s each on 16 vCPUs (Intel Xeon).", "single points in VASP, with no result as it ran out of memory: 8,286 s on 32 vCPUs (AMD EPYC).", "single points in VASP, in r²SCAN+rVV10 (128 atoms): 10,374 s on 60 vCPUs (Intel Xeon)."]}